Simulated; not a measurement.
{"material": "Fd-3m C(100) on P4₂/mmc PtS(101)", "family": "junctions of semiconductors and insulators", "design": {"substrate": "PtS", "film": "C", "fit": 1}, "method": "One abrupt interface between two stoichiometric slabs in vacuum, at 0 K, with the film strained to the substrate. Indices are on the axes of each space group's standard setting. Each crystal was relaxed beforehand in r²SCAN+rVV10 in VASP. The learned potential PET-MAD ranked its faces and endings, and with D3 chose the arrangement, and but for magnetic metals and some other magnets set the film's thinning and inner displacements and each slab's far face, which DFT holds as they are. r²SCAN+rVV10 in our DFT code (PAW, 480 eV, dipole correction) relaxed up to 6 Å on each side of the interface, and the same atoms of each slab alone, for up to three pairs of endings. The values are those of the pair with the highest work of separation less the cost of its two cuts, which is the potential's less what the bare slabs gain in DFT. Band edges are those of the unstrained bulk crystals in HSE06, plus any spin–orbit shift from r²SCAN in VASP, lined up by the atoms' potentials in each slab's middle, and followed to the interface along any field there.", "check_against_measurements": {"summary": "The valence offsets were compared with published measurements on 103 pairs, whatever face was measured, and the conduction offsets on 40, many of them derived from measured gaps. They were 0.91 and 0.93 eV off (root mean square). Half of the valence offsets were within 0.38 eV, but 19 missed by over 1 eV, and the worst by 3.9 eV. Sorted afterwards, those with a face that is said to be made neutral by a partly filled plane, or with a warning of a field, did no better than predicting no change, and those with a gap of over 6 eV were about 1.2 eV off. The work and the dipole are unchecked. About a fifth of the library was added after this comparison: most of its magnets, ordered alloys and semimetals, every crystal of over 24 atoms, and those with Pr, Nd or a noble gas.", "properties": {"valence offset": {"bar": "missed, with a mean error in a change of 0.92 eV, against a bar of 0.35 and 1.76 for predicting no change", "least_change_taken_as_resolved": "0.95 eV"}, "conduction offset": {"bar": "missed, with a mean error in a change of 0.70 eV, against a bar of 0.35 and 1.42 for predicting no change", "least_change_taken_as_resolved": "0.95 eV"}}}, "known_limit": "Our DFT code often warns that a k-mesh, which is shifted off Γ, lacks the crystal's symmetry. For 107 bulk crystals with that warning, the HSE06 gaps were within 0.1 eV of VASP's. Its effect on the slabs is untested.", "warnings": ["Nothing tests how far the two crystals would react in time, or whether this interface could be grown. Other faces, endings or oxygen contents can give very different values."], "caution": "Some of these results are doubtful; see the notes after them.", "substrate": {"formula": "PtS", "space_group": "P4_2/mmc", "lattice_lengths_A": [3.476, 3.476, 6.121], "face": "(101)", "cells_in_the_ending": 1, "outer_planes_before_relaxing": "S, Pt₂ at 0.8 Å, S at 1.5 Å", "on_the_relaxed_bare_face": "each element's outermost atom lies at a depth of 0.0 Å for S and 0.8 Å for Pt", "hse06_gap_eV": 1.57, "r2scan_rvv10_gap_without_spin_orbit_coupling_eV": 0.8, "spin_orbit_coupling_included": true, "bare_ionisation_energy_eV": 6.04, "bare_electron_affinity_eV": 4.48}, "film": {"formula": "C", "space_group": "Fd-3m", "lattice_lengths_A": [3.559, 3.559, 3.559], "face": "(100)", "cells_in_the_ending": 1, "outer_planes_before_relaxing": "C, C at 0.9 Å, C at 1.8 Å, C at 2.7 Å", "note": "The lattice lengths are the unstrained crystal's, and the bare levels the strained film's.", "hse06_gap_eV": 5.3, "r2scan_rvv10_gap_without_spin_orbit_coupling_eV": 4.34, "spin_orbit_coupling_included": false, "bare_ionisation_energy_eV": 6.19, "bare_electron_affinity_eV": 0.88}, "fit": "4 cells of C(100) on 1 of PtS(101), with [001] along [010], in 24.5 Å² and 104 atoms; the film is strained by −1.1% and −2.3% in the plane and +0.4% along its normal", "values": {"valence_offset_eV": -0.3, "conduction_offset_eV": 3.44, "work_of_separation_J_per_m2": 2.41, "shortest_distance_across_A": 1.81, "interface_dipole_eV": -0.16, "alignment": "straddling (type I), with the lower conduction edge in PtS and the higher valence edge in PtS"}, "standard_errors": {}, "definitions": {"valence_offset_eV": "The film's valence edge less the substrate's.", "conduction_offset_eV": "The film's conduction edge less the substrate's.", "work_of_separation_J_per_m2": "The energy to part the interface into two relaxed slabs, with the film still strained.", "shortest_distance_across_A": "The shortest distance between an atom of the substrate and one of the film.", "interface_dipole_eV": "How far joining raises the film's levels against the substrate's, from where a common vacuum level puts them."}, "search": ["the learned potential PET-MAD, with D3's dispersion, relaxed 32 placings, and has a work of separation of 2.71 J/m² for this one", "PtS ends, before relaxing and in one cell of its face, in S, Pt₂ at 0.8 Å, S at 1.5 Å", "C ends, before relaxing and in one cell of its face, in C, C at 0.9 Å, C at 1.8 Å, C at 2.7 Å", "the far face of C, away from the interface, is capped with hydrogen, which the count of atoms includes"], "other_endings": [], "bonding": "shortest distance across 1.81 Å (C–S, the film's atom first); contacts within 1.17 times their covalent radii and 0.7 Å of both atoms' shortest: C–S 4.1 per nm² at 1.81 Å, C–Pt 12.3 per nm² at 2.04–2.24 Å", "structure": {"cell_A": [[3.476, 0.0, 0.0], [0.0, 7.04, 0.0], [0.0, 0.0, 51.84]], "symbols": "S Pt Pt S S Pt Pt S S Pt Pt S S Pt Pt S S Pt Pt S S Pt Pt S S Pt Pt S S Pt Pt S C C C C C C C C C C C C C C C C H H C C C C C C C C C C C C C C C C H H C C C C C C C C C C C C C C C C H H C C C C C C C C C C C C C C C C H H", "substrate_atoms": 32, "positions_from_the_learned_potential_A": [[3.48, 3.45, 6.81], [1.74, 2.14, 7.6], [0.0, 5.55, 7.62], [0.0, 0.76, 8.27], [0.0, 5.12, 9.82], [1.74, 3.78, 10.54], [0.0, 0.27, 10.54], [0.0, 2.45, 11.3], [0.0, 6.83, 12.8], [1.74, 5.5, 13.56], [0.0, 1.98, 13.56], [0.0, 4.16, 14.32], [0.0, 1.5, 15.83], [1.74, 0.17, 16.58], [0.0, 3.69, 16.58], [0.0, 5.88, 17.34], [0.0, 3.22, 18.85], [1.74, 1.89, 19.61], [0.0, 5.41, 19.61], [0.0, 0.56, 20.36], [0.0, 4.94, 21.87], [1.74, 3.61, 22.63], [0.0, 0.09, 22.63], [0.0, 2.28, 23.38], [3.44, 6.66, 24.92], [1.71, 5.39, 25.8], [3.4, 1.82, 25.62], [3.46, 3.98, 26.48], [3.25, 1.28, 27.84], [1.47, 6.95, 28.5], [0.06, 3.31, 28.8], [3.19, 5.55, 29.07], [2.3, 1.41, 44.0], [1.33, 2.18, 43.16], [2.2, 3.06, 42.26], [3.07, 2.18, 41.38], [2.2, 1.3, 40.48], [1.33, 2.18, 39.59], [2.2, 3.06, 38.7], [3.07, 2.18, 37.81], [2.2, 1.3, 36.91], [1.33, 2.18, 36.02], [2.2, 3.06, 35.12], [3.07, 2.19, 34.23], [2.2, 1.3, 33.35], [1.38, 2.13, 32.44], [2.2, 3.08, 31.53], [3.39, 2.56, 30.75], [2.03, 1.15, 45.03], [3.03, 2.1, 44.25], [2.3, 4.93, 44.0], [1.33, 5.7, 43.16], [2.2, 6.58, 42.26], [3.07, 5.7, 41.38], [2.2, 4.82, 40.48], [1.33, 5.7, 39.59], [2.2, 6.58, 38.7], [3.07, 5.7, 37.81], [2.2, 4.82, 36.91], [1.33, 5.7, 36.02], [2.2, 6.58, 35.12], [3.07, 5.71, 34.24], [2.19, 4.83, 33.38], [1.38, 5.66, 32.47], [2.2, 6.58, 31.54], [3.38, 5.99, 30.78], [2.03, 4.67, 45.03], [3.03, 5.62, 44.25], [0.56, 3.17, 44.0], [3.07, 3.94, 43.16], [0.46, 4.82, 42.26], [1.33, 3.94, 41.38], [0.46, 3.06, 40.48], [3.07, 3.94, 39.59], [0.46, 4.82, 38.7], [1.33, 3.94, 37.81], [0.46, 3.06, 36.91], [3.07, 3.94, 36.02], [0.46, 4.82, 35.12], [1.32, 3.94, 34.24], [0.46, 3.06, 33.32], [3.01, 3.99, 32.47], [0.46, 4.82, 31.57], [0.97, 3.62, 30.79], [0.29, 2.91, 45.03], [1.29, 3.86, 44.25], [0.56, 6.69, 44.0], [3.07, 0.42, 43.16], [0.46, 1.3, 42.26], [1.33, 0.42, 41.38], [0.46, 6.58, 40.48], [3.07, 0.42, 39.59], [0.46, 1.3, 38.7], [1.33, 0.42, 37.81], [0.46, 6.58, 36.91], [3.07, 0.42, 36.02], [0.46, 1.3, 35.12], [1.33, 0.42, 34.23], [0.46, 6.59, 33.32], [3.04, 0.47, 32.43], [0.48, 1.31, 31.48], [1.06, 0.11, 30.71], [0.29, 6.43, 45.03], [1.29, 0.34, 44.25]], "relaxed_positions_A": [[3.48, 3.45, 6.81], [1.74, 2.14, 7.6], [0.0, 5.55, 7.62], [0.0, 0.76, 8.27], [0.0, 5.12, 9.82], [1.74, 3.78, 10.54], [0.0, 0.27, 10.54], [0.0, 2.45, 11.3], [0.0, 6.83, 12.8], [1.74, 5.5, 13.56], [0.0, 1.98, 13.56], [0.0, 4.16, 14.32], [0.0, 1.5, 15.83], [1.74, 0.17, 16.58], [0.0, 3.69, 16.58], [0.0, 5.88, 17.34], [0.0, 3.22, 18.85], [1.74, 1.89, 19.61], [0.0, 5.41, 19.61], [0.0, 0.56, 20.36], [0.0, 4.94, 21.87], [1.74, 3.61, 22.63], [0.0, 0.09, 22.63], [0.0, 2.28, 23.38], [3.4, 6.64, 24.9], [1.67, 5.31, 25.68], [3.32, 1.79, 25.64], [3.43, 3.96, 26.48], [2.99, 1.27, 27.85], [1.23, 6.93, 28.57], [-0.02, 3.21, 28.93], [2.97, 5.52, 29.11], [2.18, 1.39, 44.09], [1.2, 2.16, 43.25], [2.07, 3.05, 42.35], [2.94, 2.17, 41.46], [2.07, 1.29, 40.57], [1.2, 2.17, 39.68], [2.07, 3.05, 38.78], [2.94, 2.17, 37.89], [2.07, 1.29, 37.0], [1.2, 2.17, 36.1], [2.07, 3.05, 35.21], [2.95, 2.17, 34.31], [2.08, 1.29, 33.43], [1.25, 2.12, 32.52], [2.07, 3.06, 31.61], [3.28, 2.54, 30.84], [1.9, 1.14, 45.11], [2.91, 2.08, 44.33], [2.18, 4.91, 44.09], [1.2, 5.68, 43.25], [2.07, 6.57, 42.35], [2.94, 5.69, 41.46], [2.07, 4.81, 40.57], [1.2, 5.69, 39.68], [2.07, 6.57, 38.78], [2.94, 5.69, 37.89], [2.07, 4.81, 37.0], [1.2, 5.69, 36.1], [2.07, 6.57, 35.21], [2.95, 5.69, 34.32], [2.07, 4.81, 33.46], [1.25, 5.64, 32.54], [2.07, 6.56, 31.61], [3.24, 5.97, 30.85], [1.9, 4.66, 45.11], [2.91, 5.6, 44.33], [0.44, 3.15, 44.09], [2.94, 3.92, 43.25], [0.33, 4.81, 42.35], [1.2, 3.93, 41.46], [0.33, 3.05, 40.57], [2.94, 3.93, 39.68], [0.33, 4.81, 38.78], [1.2, 3.93, 37.89], [0.33, 3.05, 37.0], [2.94, 3.93, 36.1], [0.33, 4.81, 35.21], [1.2, 3.92, 34.32], [0.33, 3.04, 33.4], [2.89, 3.98, 32.55], [0.33, 4.81, 31.65], [0.86, 3.62, 30.86], [0.16, 2.9, 45.11], [1.17, 3.84, 44.33], [0.44, 6.67, 44.09], [2.94, 0.4, 43.25], [0.33, 1.29, 42.35], [1.2, 0.41, 41.46], [0.33, 6.57, 40.57], [2.94, 0.41, 39.68], [0.33, 1.29, 38.78], [1.2, 0.41, 37.89], [0.33, 6.57, 37.0], [2.94, 0.41, 36.1], [0.33, 1.29, 35.21], [1.2, 0.4, 34.31], [0.34, 6.57, 33.4], [2.91, 0.45, 32.51], [0.34, 1.29, 31.55], [0.91, 0.08, 30.77], [0.16, 6.42, 45.11], [1.17, 0.32, 44.33]], "largest_force_eV_per_A": 0.088}, "notes_on_the_results": {"warnings": ["Alone, the slab of C has states deep in its gap, as a face that isn't fully reconstructed does. Its bare levels, the dipole and the work may therefore be far from a real surface's, and so may the line-up where the crystals hardly bond.", "The joined cell has next to no gap in r²SCAN, so the offsets depend on how the states there are filled."]}, "run_times": ["structure search with the learned potential PET-MAD and D3 (104 atoms): 441 s on 16 vCPUs (AMD EPYC).", "r²SCAN+rVV10 potentials and edges of a bulk crystal in our DFT code, 2 runs (2 to 4 atoms): 7 to 8 s each on 16 vCPUs (AMD EPYC, Intel Xeon).", "HSE06 band edges of a bulk crystal in our DFT code, 2 runs (2 to 4 atoms): 4 to 8 s each on 16 vCPUs (AMD EPYC, Intel Xeon).", "r²SCAN+rVV10 relaxation of a slab in our DFT code, 4 runs (32 to 104 atoms): 78 to 1,126 s each on 16 vCPUs (Intel Xeon).", "r²SCAN+rVV10 single point of a slab in our DFT code, 3 runs (32 to 104 atoms): 25 to 171 s each on 16 vCPUs (Intel Xeon)."]}